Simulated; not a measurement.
{"formula": "La4GeSb2", "space_group": "I-42d", "property": "plasma frequency and Fermi velocity", "method": {"name": "r²SCAN+rVV10", "program": "The DFT code and BoltzTraP2 26.3.1", "known_error": "In our tests on 28 metals, its plasma frequencies missed the measured ones by 13% in the median and were mostly too high, most of all in the magnets Fe and FeSn, at 1.7 and 2.6 times the measured."}, "notes": ["BoltzTraP2 interpolated the bands from 126 irreducible k-points. The sums over the Fermi surface are at 300 K, without spin–orbit coupling. The plasma frequency is Drude's, unscreened. All electrons are taken to have one mean free path λ, which isn't calculated. Correlations that make electrons heavier are left out.", "These are the figures of the magnetic order that is given, and can change much with that order."], "caution": "The crystal's structure or ground state is in some doubt; see the notes after the results.", "structure": {"cell": {"a": 9.523, "c": 9.704}, "sites": [["La", "16e", 0.0692, 0.1907, 0.298], ["Ge", "4a", 0, 0, 0], ["Sb", "8d", 0.3834, 0.25, 0.125]], "relaxed_in": "r²SCAN+rVV10", "starting_structure": "a guess, made by putting other elements into another crystal's structure, and relaxing or resizing it with learned potentials"}, "values": {"plasma_frequency_eV": 1.62, "rms_fermi_velocity_1e5_m_per_s": 1.78, "resistivity_times_mean_free_path_1e-16_ohm_m2": 37.2, "lowest_plasma_frequency_eV": 1.42, "highest_plasma_frequency_eV": 1.71, "resistivity_times_mean_free_path_along_best_axis_1e-16_ohm_m2": 33.8, "resistivity_times_mean_free_path_along_worst_axis_1e-16_ohm_m2": 46.5, "spin_polarisation_of_current_percent": 22}, "ground_state": {"method": "r²SCAN+rVV10", "program": "dft", "energy_above_hull_meV_per_atom": 7, "magnetic_order": "ferromagnetic", "kind_of_order_is_decided_in_this_method": false}, "notes_on_the_results": {"notes": ["The plasma frequency is 1.71 eV in the ab plane and 1.42 along c, with a root mean square of 1.62.", "The resistivity times λ is 33.8 × 10⁻¹⁶ Ω m² in the ab plane and 46.5 along c, with a harmonic mean of 37.2.", "The mean plasma frequency is 1.26 eV for the majority spin and 1.01 eV for the minority spin, which add in squares. In these sums the two spins have 0.52 and 0.47 states per eV and atom, with root-mean-square velocities of 1.91 and 1.62 × 10⁵ m/s. With one relaxation time, the current's spin polarisation is 22%, in favour of the majority spin.", "The remaining notes are on the crystal's structure and ground state.", "The magnetic order is undecided, since the lowest states are too close to rank with confidence. DFT often gives a metal weak moments that the real one lacks, so this one's may not be real."]}, "run_times": {"this_property": ["r²SCAN+rVV10 single point with band energies, 5 runs (14 atoms, 6×6×6 k-mesh, spin-polarised): from 50 s (bands at 27 k-points) to 3.0 min (bands at 320 k-points) on 16 vCPUs (AMD EPYC), summing to 10 min.", "BoltzTraP2, band interpolation and Boltzmann transport, 3 runs (14 atoms, 12 bands): from 2 s (126 irreducible k-points) to 3 s (59 irreducible k-points) on 4 vCPUs (AMD EPYC), summing to 8 s.", "Together these used 2.7 vCPU-hours."]}}